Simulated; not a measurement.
{"series": "The 180° wall on (31-40), an IDB* with a kink every 3½ cells, whose step moves those kinks, in bulk ZnS that is strained across its polar axis", "what_changes": "the biaxial strain", "about": "These values are gathered from the members' own records, and the series may have further members that aren't given here. A pair of members is compared in the methods that have both. The methods disagree on it if two put it in opposite orders, each by more than any stated margin, and it's otherwise too close to tell if one is within that margin. Signs are counted likewise. A percentage is null where the mean size is within the margin. Agreement between methods doesn't show that they're right.", "quantities": [{"quantity": "the wall's energy, in mJ/m²", "methods_and_checks": ["Plane-wave PAW DFT at 0 K in the DFT code. r²SCAN+rVV10, r²SCAN and PBEsol each have their own structures, and the LDA and HSE06 are single points on the first's, scaled to their own lattices. No directly measured wall energy was found to check these against."], "members": [{"member": "−4%", "r²SCAN+rVV10": 256.9, "r²SCAN": 233.0, "PBEsol": 232.4, "LDA": 264.7, "HSE06": 207.4}, {"member": "−2%", "r²SCAN+rVV10": 223.8, "r²SCAN": 202.9, "PBEsol": 203.5, "LDA": 232.8, "HSE06": 181.0}, {"member": "0%", "r²SCAN+rVV10": 191.1, "r²SCAN": 173.2, "PBEsol": 174.1, "LDA": 199.8, "HSE06": 154.4}, {"member": "+2%", "r²SCAN+rVV10": 160.7, "r²SCAN": 145.4, "PBEsol": 146.3, "LDA": 168.6, "HSE06": 129.5}, {"member": "+4%", "r²SCAN+rVV10": 133.6, "r²SCAN": 120.8, "PBEsol": 121.1, "LDA": 140.1, "HSE06": 107.5}], "agreement": {"margin": 2.0, "all methods": {"on_each_member's_sign": {"agree": 5, "disagree": 0}, "on_each_pair's_order": {"agree": 10, "disagree": 0}}, "r²SCAN against r²SCAN+rVV10": {"on_each_member's_sign": {"agree": 5, "disagree": 0}, "on_each_pair's_order": {"agree": 10, "disagree": 0}, "mean_difference": -18.2, "mean_absolute_difference_as_percent_of_the_mean_size": 9.4, "mean_absolute_difference_in_changes_between_members_as_percent_of_their_mean_size": 9.0}, "PBEsol against r²SCAN+rVV10": {"on_each_member's_sign": {"agree": 5, "disagree": 0}, "on_each_pair's_order": {"agree": 10, "disagree": 0}, "mean_difference": -17.7, "mean_absolute_difference_as_percent_of_the_mean_size": 9.2, "mean_absolute_difference_in_changes_between_members_as_percent_of_their_mean_size": 9.7}, "LDA against r²SCAN+rVV10": {"on_each_member's_sign": {"agree": 5, "disagree": 0}, "on_each_pair's_order": {"agree": 10, "disagree": 0}, "mean_difference": 7.98, "mean_absolute_difference_as_percent_of_the_mean_size": 4.1, "mean_absolute_difference_in_changes_between_members_as_percent_of_their_mean_size": 1.9}, "HSE06 against r²SCAN+rVV10": {"on_each_member's_sign": {"agree": 5, "disagree": 0}, "on_each_pair's_order": {"agree": 10, "disagree": 0}, "mean_difference": -37.3, "mean_absolute_difference_as_percent_of_the_mean_size": 19.3, "mean_absolute_difference_in_changes_between_members_as_percent_of_their_mean_size": 18.9}}}, {"quantity": "the barrier to one step of the whole wall, in mJ/m²", "methods_and_checks": ["Plane-wave PAW DFT at 0 K in the DFT code. r²SCAN+rVV10, r²SCAN and PBEsol each have their own structures, and the LDA and HSE06 are single points on the first's, scaled to their own lattices. These barriers are for a periodic cell, and none has been checked against a measurement. In AlN eight defects' effects on one changed by 100% of their mean size, on average, in a cell of twice the area."], "members": [{"member": "−4%", "r²SCAN+rVV10": 88.8, "r²SCAN": 86.8, "PBEsol": 92.1, "LDA": 99.8, "HSE06": 84.0}, {"member": "−2%", "r²SCAN+rVV10": 75.0, "r²SCAN": 73.5, "PBEsol": 77.7, "LDA": 84.2, "HSE06": 70.8}, {"member": "0%", "r²SCAN+rVV10": 64.6, "r²SCAN": 63.5, "PBEsol": 66.7, "LDA": 72.2, "HSE06": 61.5}, {"member": "+2%", "r²SCAN+rVV10": 56.6, "r²SCAN": 56.1, "PBEsol": 58.3, "LDA": 62.7, "HSE06": 54.6}, {"member": "+4%", "r²SCAN+rVV10": 50.5, "r²SCAN": 50.7, "PBEsol": 51.7, "LDA": 55.4, "HSE06": 49.7}], "agreement": {"margin": 2.0, "all methods": {"on_each_member's_sign": {"agree": 5, "disagree": 0}, "on_each_pair's_order": {"agree": 10, "disagree": 0}}, "r²SCAN against r²SCAN+rVV10": {"on_each_member's_sign": {"agree": 5, "disagree": 0}, "on_each_pair's_order": {"agree": 10, "disagree": 0}, "mean_difference": -0.98, "mean_absolute_difference_as_percent_of_the_mean_size": 1.6, "mean_absolute_difference_in_changes_between_members_as_percent_of_their_mean_size": 5.7}, "PBEsol against r²SCAN+rVV10": {"on_each_member's_sign": {"agree": 5, "disagree": 0}, "on_each_pair's_order": {"agree": 10, "disagree": 0}, "mean_difference": 2.2, "mean_absolute_difference_as_percent_of_the_mean_size": 3.3, "mean_absolute_difference_in_changes_between_members_as_percent_of_their_mean_size": 5.5}, "LDA against r²SCAN+rVV10": {"on_each_member's_sign": {"agree": 5, "disagree": 0}, "on_each_pair's_order": {"agree": 10, "disagree": 0}, "mean_difference": 7.76, "mean_absolute_difference_as_percent_of_the_mean_size": 11.6, "mean_absolute_difference_in_changes_between_members_as_percent_of_their_mean_size": 16.1}, "HSE06 against r²SCAN+rVV10": {"on_each_member's_sign": {"agree": 5, "disagree": 0}, "on_each_pair's_order": {"agree": 10, "disagree": 0}, "mean_difference": -2.98, "mean_absolute_difference_as_percent_of_the_mean_size": 4.4, "mean_absolute_difference_in_changes_between_members_as_percent_of_their_mean_size": 10.7}}}]}